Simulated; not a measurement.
{"series": "Adsorption of SiH2(NMe2)2 on bare oxides", "what_changes": "the oxide", "about": "These values are gathered from the members' own records, and the series may have further members that aren't given here. A pair of members is compared in the methods that have both. The methods disagree on it if two put it in opposite orders, each by more than any stated margin, and it's otherwise too close to tell if one is within that margin. Signs are counted likewise. A percentage is null where the mean size is within the margin. Agreement between methods doesn't show that they're right.", "quantities": [{"quantity": "adsorption energy, in eV", "methods_and_checks": ["Plane-wave PAW DFT, with one adsorbate in a periodic slab's cell. A learned potential proposed the poses, r²SCAN+rVV10 relaxed the best, and the other functionals took its lowest structure, which they relaxed again on metals and left as it was elsewhere, so another form may be lower in them. Each value is for the lowest structure found in which the adsorbate stays whole, counted from the clean slab and the free adsorbate, and is negative for binding. A member that reacted in every start, or in effect in its lowest structure, is missing. Reactions weren't searched for and no barrier was calculated, so a member with no remark on a lower product may be only metastable too. Members can also differ in their cell, as each one's coverage shows, and unlike surfaces in their slab's thickness and in how fully they're ended."], "members": [{"member": "bare α-Al₂O₃(0001)", "note": "0.7 per nm²; N bonded to the surface's Al at 1.87 Å, with 1 Si–N bond much stretched, with 1 Al–O bond of the slab opened; its class is unchecked against measurements; its own record has a doubt", "r²SCAN+rVV10": -3.21, "rev-vdW-DF2": -2.96, "RPBE-D3": -2.98, "HSE06-D3": -3.4, "ωB97M-V": -3.28}, {"member": "bare anatase TiO₂(101)", "note": "0.9 per nm²; N bonded to the surface's Ti at 2.16 Å, with 2 Si–N bonds much stretched; its class is unchecked against measurements; its own record has a doubt", "r²SCAN+rVV10": -1.63, "rev-vdW-DF2": -1.3, "RPBE-D3": -1.37, "HSE06-D3": -1.74, "ωB97M-V": -1.66}, {"member": "bare monoclinic ZrO₂(-111)", "note": "0.8 per nm²; N bonded to the surface's Zr at 2.42 Å; its class is unchecked against measurements", "r²SCAN+rVV10": -2.21, "rev-vdW-DF2": -1.81, "RPBE-D3": -1.74, "HSE06-D3": -2.48, "ωB97M-V": -2.36}, {"member": "bare monoclinic HfO₂(-111)", "note": "0.8 per nm²; N bonded to the surface's Hf at 2.26 Å; its class is unchecked against measurements", "r²SCAN+rVV10": -2.37, "rev-vdW-DF2": -1.9, "RPBE-D3": -1.74, "HSE06-D3": -2.46, "ωB97M-V": -2.53}], "agreement": {"margin": 0.05, "all methods": {"on_each_member's_sign": {"agree": 4, "disagree": 0}, "on_each_pair's_order": {"agree": 5, "disagree": 0, "too_close_to_tell": 1}}, "rev-vdW-DF2 against r²SCAN+rVV10": {"on_each_member's_sign": {"agree": 4, "disagree": 0}, "on_each_pair's_order": {"agree": 6, "disagree": 0}, "mean_difference": 0.362, "mean_absolute_difference_as_percent_of_the_mean_size": 15.4, "mean_absolute_difference_in_changes_between_members_as_percent_of_their_mean_size": 14.9}, "RPBE-D3 against r²SCAN+rVV10": {"on_each_member's_sign": {"agree": 4, "disagree": 0}, "on_each_pair's_order": {"agree": 5, "disagree": 0, "too_close_to_tell": 1}, "mean_difference": 0.397, "mean_absolute_difference_as_percent_of_the_mean_size": 16.9, "mean_absolute_difference_in_changes_between_members_as_percent_of_their_mean_size": 28.8}, "HSE06-D3 against r²SCAN+rVV10": {"on_each_member's_sign": {"agree": 4, "disagree": 0}, "on_each_pair's_order": {"agree": 5, "disagree": 0, "too_close_to_tell": 1}, "mean_difference": -0.165, "mean_absolute_difference_as_percent_of_the_mean_size": 7.0, "mean_absolute_difference_in_changes_between_members_as_percent_of_their_mean_size": 12.7}, "ωB97M-V against r²SCAN+rVV10": {"on_each_member's_sign": {"agree": 4, "disagree": 0}, "on_each_pair's_order": {"agree": 6, "disagree": 0}, "mean_difference": -0.102, "mean_absolute_difference_as_percent_of_the_mean_size": 4.4, "mean_absolute_difference_in_changes_between_members_as_percent_of_their_mean_size": 9.6}}}]}